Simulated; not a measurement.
{"formula": "HgIr2S4", "space_group": "Fd-3m", "property": "phonon spectrum", "method": {"name": "harmonic phonons by finite displacements in r²SCAN", "program": "The DFT code for the forces and phonopy 4.13 for the interpolation, with our own scripts for the force constants and sums", "known_error": "In our tests of r²SCAN on insulators without moments, the highest optical frequency at Γ, without any longitudinal shift, was typically 1.3% from the measured one (91 crystals) and the entropy at 298 K 1.2% (62), with nine in ten within about 6 and 4%, but one soft polar mode was 30% too low."}, "notes": ["The force constants are from frozen waves at 3 distinct wavevectors, on a superlattice that is at least 14 Å across.", "The LO–TO splitting is from Born charges and ε∞ found by perturbation theory with r²SCAN.", "The sums over the modes are given whether or not the crystal survives to each temperature, and leave out anharmonicity and thermal expansion.", "An instability between the calculated wavevectors could be missed, as could a weak one to a uniform strain.", "The Debye temperature is that of a Debye spectrum with the same mean frequency, and can lie far from the usual one, which rests on the sound waves.", "The dispersion's lines are in the reciprocal axes of the conventional cell, and run from Γ up to the wave that doubles the primitive cell. A point with * is interpolated, which is least sure for the lowest branches, and can make a real mode imaginary. At ζ = 0 the longitudinal modes have their shift for that direction.", "The values leave out spin–orbit coupling."], "caution": "The crystal's structure or ground state is in some doubt; see the notes after the results.", "structure": {"origin_choice": 2, "cell": {"a": 10.242}, "sites": [["Hg", "8a", 0.125, 0.125, 0.125], ["Ir", "16d", 0.5, 0.5, 0.5], ["S", "32e", 0.2691, 0.2691, 0.2691]], "relaxed_in": "r²SCAN", "starting_structure": "a guess, made by putting other elements into a structure that a learned potential had relaxed, and scaling its cell"}, "values": {"has_imaginary_modes": false, "highest_frequency_cm-1": 418, "optical_frequencies_at_gamma_cm-1": [60, 60, 60, 69, 69, 69, 110, 110, 110, 176, 176, 176, 179, 179, 209, 294, 294, 294, 311, 311, 311, 316, 316, 330, 330, 330, 330, 330, 339, 339, 339, 365, 365, 365, 385, 385, 385, 394, 418], "frequencies_at_zone_boundary_cm-1": {"L": [46, 46, 55, 55, 63, 68, 77, 77, 102, 116, 121, 121, 147, 147, 152, 175, 175, 195, 284, 284, 291, 311, 311, 314, 316, 316, 324, 324, 334, 334, 337, 339, 347, 347, 351, 366, 366, 366, 383, 383, 412, 418], "X": [53, 53, 57, 57, 68, 68, 89, 89, 116, 116, 131, 131, 143, 143, 144, 144, 186, 186, 292, 292, 298, 298, 301, 301, 313, 313, 323, 323, 324, 324, 345, 345, 350, 350, 352, 352, 368, 368, 384, 384, 415, 415]}, "dispersion_cm-1": {"(ζ, 0, 0)": {"ζ = 0": [0, 0, 0, 60, 60, 60, 69, 69, 75, 110, 110, 110, 176, 176, 177, 179, 179, 209, 294, 294, 294, 311, 311, 311, 316, 316, 330, 330, 330, 330, 330, 339, 339, 340, 365, 365, 365, 385, 385, 385, 394, 418], "ζ = 1/2*": [37, 37, 57, 57, 62, 62, 77, 77, 81, 110, 110, 120, 163, 163, 167, 169, 179, 200, 291, 291, 298, 305, 306, 307, 313, 313, 323, 325, 332, 332, 339, 339, 347, 348, 360, 360, 363, 370, 385, 385, 410, 416], "ζ = 1": [53, 53, 57, 57, 68, 68, 89, 89, 116, 116, 131, 131, 143, 143, 144, 144, 186, 186, 292, 292, 298, 298, 301, 301, 313, 313, 323, 323, 324, 324, 345, 345, 350, 350, 352, 352, 368, 368, 384, 384, 415, 415]}, "(ζ, ζ, 0)": {"ζ = 0": [0, 0, 0, 60, 60, 60, 69, 69, 75, 110, 110, 110, 176, 176, 177, 179, 179, 209, 294, 294, 294, 311, 311, 311, 316, 316, 330, 330, 330, 330, 330, 339, 339, 340, 365, 365, 365, 385, 385, 385, 394, 418], "ζ = 1/2*": [46, 49, 55, 58, 63, 66, 76, 86, 100, 108, 113, 128, 137, 161, 166, 169, 172, 194, 288, 291, 292, 304, 307, 310, 314, 315, 322, 325, 331, 336, 336, 338, 348, 353, 358, 359, 361, 367, 384, 386, 414, 415], "ζ = 1": [53, 53, 57, 57, 68, 68, 89, 89, 116, 116, 131, 131, 143, 143, 144, 144, 186, 186, 292, 292, 298, 298, 301, 301, 313, 313, 323, 323, 324, 324, 345, 345, 350, 350, 352, 352, 368, 368, 384, 384, 415, 415]}, "(ζ, ζ, ζ)": {"ζ = 0": [0, 0, 0, 60, 60, 60, 69, 69, 75, 110, 110, 110, 176, 176, 177, 179, 179, 209, 294, 294, 294, 311, 311, 311, 316, 316, 330, 330, 330, 330, 330, 339, 339, 340, 365, 365, 365, 385, 385, 385, 394, 418], "ζ = 1/4*": [29, 29, 57, 58, 58, 62, 72, 72, 84, 106, 114, 114, 165, 165, 170, 176, 176, 202, 290, 290, 292, 311, 311, 313, 315, 315, 321, 321, 334, 338, 338, 339, 344, 344, 357, 364, 364, 372, 384, 384, 409, 416], "ζ = 1/2": [46, 46, 55, 55, 63, 68, 77, 77, 102, 116, 121, 121, 147, 147, 152, 175, 175, 195, 284, 284, 291, 311, 311, 314, 316, 316, 324, 324, 334, 334, 337, 339, 347, 347, 351, 366, 366, 366, 383, 383, 412, 418]}}, "density_of_states": {"bin_width_cm-1": 25, "percent_of_modes": [0, 3, 12, 5, 8, 4, 8, 4, 0, 0, 0, 7, 15, 14, 11, 5, 5]}, "mean_frequency_cm-1": 240, "mean_frequency_by_element_cm-1": {"Hg": 66, "Ir": 156, "S": 326}, "debye_temperature_of_the_mean_frequency_K": 461, "widest_gap_cm-1": 75, "branch_groups": [{"branches": 18, "range_cm-1": [0, 209], "kinetic_energy_percent": {"Ir": 59, "Hg": 33}}, {"branches": 22, "range_cm-1": [284, 386], "kinetic_energy_percent": {"S": 93}}, {"branches": 2, "range_cm-1": [394, 418], "kinetic_energy_percent": {"S": 98}}], "zero_point_energy_meV_per_atom": 44.7, "vibrational_free_energy_meV_per_atom": {"50 K": 44, "100 K": 41, "200 K": 26, "298 K": 2, "600 K": -113, "1000 K": -323}, "vibrational_entropy_J_per_K_mol_atoms": {"50 K": 3.4, "100 K": 9.0, "200 K": 19.6, "298 K": 27.7, "600 K": 44.0, "1000 K": 56.4}, "isochoric_heat_capacity_J_per_K_mol_atoms": {"50 K": 5.5, "100 K": 11.3, "200 K": 19.0, "298 K": 21.8, "600 K": 24.1, "1000 K": 24.6}, "isochoric_specific_heat_at_298_K_J_per_g_K": 0.214, "mean_on_site_force_constant_N_per_m": {"Hg": 69, "Ir": 335, "S": 209}, "rms_displacement_along_one_axis_at_298_K_Å": {"Hg": 0.105, "Ir": 0.06, "S": 0.071}, "rms_displacement_along_one_axis_at_0_K_Å": {"Hg": 0.038, "Ir": 0.027, "S": 0.043}}, "ground_state": {"method": "r²SCAN", "program": "dft", "energy_above_hull_meV_per_atom": 0, "magnetic_order": "none"}, "notes_on_the_results": {"notes": ["The optical frequencies at Γ are without the shift of the longitudinal modes, which takes none above the highest.", "The zone's boundary is listed only where a wave doubles the cell. The softest mode there has 62% of its kinetic energy on Hg, 27% on Ir and 11% on S, and moves the atoms mostly across the wavevector. Hg moves furthest.", "The remaining notes are on the crystal's structure and ground state.", "Without spin–orbit coupling, a narrow gap in r²SCAN of a compound of Sb, Te, Hg or Tl can be too wide as well as too narrow."]}, "run_times": {"this_property": ["r²SCAN single point (14 atoms, 128 k-points): 13 s on 4 vCPUs (Intel Xeon).", "r²SCAN single point, 14 runs: from 15 s (14 atoms, 128 k-points) to 59 s (28 atoms, 64 k-points) on 16 vCPUs (Intel Xeon), summing to 8.3 min.", "r²SCAN DFPT permittivity and Born charges with their ground state (14 atoms, 5×5×5 k-mesh, further k-points of its own for the field's response): 27 s on 16 vCPUs (Intel Xeon).", "phonopy, phonon spectrum and thermal properties from given force constants (14 atoms): 3 s on 4 vCPUs (Intel Xeon).", "phonopy, phonon density of states from given force constants (14 atoms): 2 s on 4 vCPUs (Intel Xeon).", "phonopy, phonon dispersion from given force constants (14 atoms): 1 s on 4 vCPUs (Intel Xeon).", "Together these used 2.4 vCPU-hours."]}}